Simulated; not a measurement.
{"film": "amorphous In–Ga–Zn oxide (In:Ga:Zn = 3:2:1)", "defect": "one added F", "series": "Added F atoms in amorphous In–Ga–Zn oxide (In:Ga:Zn = 3:2:1), from site to site", "method": "Plane-wave PAW DFT in our DFT code, at the one k-point (¼, ¼, ¼) and at the film's own fixed lattice. r²SCAN found the structures, with the middle of a smooth cutoff at 330 eV in the searches and then at 540 eV. HSE06, DD-PBE0 and HISS are single points at those structures, at 510 eV. DD-PBE0 has 1/ε∞ = 0.267 of exact exchange, by the film's calculated ε∞, and HISS is a double range-separated hybrid. An even number of electrons was relaxed without spin, and then tested for a lower magnetic state in r²SCAN, but not in the hybrids. \"HSE06, relaxed\" is no single point, but has each structure converged again in HSE06. At each charge DFT relaxed starting structures about the site. Where a first round of those gave a form of the wanted sort, with an even number of electrons, a learned potential proposed more. The lowest form of that sort was taken, which needn't be the lowest in the cell. Where hops were searched, it then settled, step by step, into any lower minimum that it reaches with its charge kept, either over less than 0.2 eV or, if that minimum is no hop away, by a way no higher than its lowest hop. The film wasn't annealed about it. Only the ion F⁻ was searched, between the film's atoms or in the place of an O that it pushes out. The first starts lay within about 3.5 Å of the chosen O, and were followed wherever they relaxed to. A hop moves the defect by over 1.5 Å, or changes which anions are bonded to each other. It keeps its charge all the way, and in r²SCAN has a barrier back of at least 0.15 eV. Ways on which the charge leaves for a band weren't aimed at, and don't count. A move of under 2.5 Å counts only if the ion both loses a metal and gains one. Changing places with an O was hardly searched. A hop may only cross the void that it's in, and leaving that can take several times as much, so the lowest doesn't show how mobile it is. A hop's barrier is r²SCAN's highest saddle over the start, with no zero-point energy or correction for images. Where it has several, those within 0.1 eV of that one were tested too, and some lower ones, as where its prefactor is large. Its rate adds the waiting time over any of them that lengthens the wait by a quarter or more in some method. An untested one may still be the slowest. A rate is along that one way, and counts no time in any minimum but the start. A hop's end may fall further. A single hop may be undone, so these aren't the activation energies of diffusion. Climbing-image nudged elastic bands (NEBs) ran towards the likeliest neighbouring minima. A saddle was sought at each hump, and any that converged was relaxed down both sides, until saddles, or NEBs with no hump, joined the two ends, or a few rounds had run. The lowest hops found are given, with each sort of end in turn. Rates are from harmonic transition-state theory with quantum modes and no thermal expansion, times Skodje and Truhlar's tunnelling factor for a parabolic barrier. A prefactor is one saddle's rate divided by exp(−barrier/kT), so it includes the zero-point energy, which the barrier leaves out. Every method's rate has r²SCAN's prefactor, in which any other mode within 15 cm⁻¹ of zero counts as 15. The modes are the whole cell's, at the lower cutoff. Structures and charges are r²SCAN's. A way that was still unjoined after a few rounds of NEBs was dropped, unless those put it under every joined hop, in which case more were run. In, Ga and Zn count as bonded to O, F or N within 2.65, 2.35 and 2.5 Å, and to Cl within 0.35 more. Two anions are bonded within 2.1 Å, or 2.3 with Cl. A metal's count of O leaves out an added O₂. Its bond to O is broken or made if it passes that length by 0.15 Å on both sides.", "film's_making": "The film is modelled by 8 cubic, periodic and stoichiometric cells of 174 atoms, with no surface and no hydrogen of their own. A learned potential cooled each from a melt, at 10 K/ps from 1,900 to 700 K, at no pressure. r²SCAN relaxed the cells to zero pressure, though a cube keeps a shear stress of about 1 GPa, and aged them: it put a vacancy (neutral, and +2) or a proton at each O, or a hydride beside each metal atom, relaxed, undid that and relaxed again, and kept any form that was over 0.04 eV lower with no O–O or metal–metal bond. A wider search can still find lower ones. A sputtered or ALD film isn't made so, and its structure may differ.", "known_errors": "At 14 sites of seven such defects in two compositions, r²SCAN's search was repeated with about twice the starts and paths. Two, of F and Cl in an O's place, found lower starts and hadn't ended. Of the others' 14 lowest barriers, eight stayed within 0.05 eV, and six fell, by 3 to 23%, so a lower hop is often missed. Converged again in cells four times as large, in r²SCAN at the lower cutoff, 13 barriers moved by 0.06 eV (root mean square; 4% of their mean), and one of them by about 20%. Another, which moves 26 atoms, didn't converge there. At the same structures, 94 r²SCAN barriers, none of them O₂'s, differed in VASP by 0.05 eV (root mean square; 4% of their mean), and the oxide ion's by 9%. Against the RPA at the same structures, 131 barriers of F, Cl, N₂ and the oxide ion differed by 8% in r²SCAN, 4% in HSE06, 5% in DD-PBE0 and 14% in HISS (root mean squares, over their mean of 1.3 eV). These defects' prefactors weren't tested, and nor was the harmonic approximation.", "lab_check": "We know of no measured barrier or rate that is surely this defect's, so these values are unchecked.", "cell": {"atoms": "In36 Ga24 Zn12 O102", "side_Å": 12.98, "film's_density_g/cm³": 6.15}, "site": "cell 5, site 73, an O that was chosen at random, apart from its cell's others", "charges": [{"charge": "−1", "start": {"it_is": "a fluoride ion", "its_anions": [{"atom": "F", "its_metals_(and_how_many_O_each_has)": "In at 2.08 Å (5 O), In at 2.24 Å (5 O), In at 2.45 Å (5 O)", "Bader_charge_e": -0.8}]}, "search": "21 relaxations at neighbouring places, 22 NEBs and 22 saddles, some of which may be the same", "hops": [{"hop": "F moves to another place", "its_move_Å": 1.82, "its_metals": {"kept": "In2", "lost": "In", "gained": "Ga"}, "saddles_on_the_way": 2, "film's_change": {"furthest_move": "F by 1.82 Å", "move_over_0.5_Å": "1 F, 5 O and 1 In", "bonds_broken": "3 In–O and 1 Ga–O", "bonds_made": "3 In–O and 2 Zn–O"}, "saddle": {"its_unstable_mode_moves_most": "O", "its_anions": [{"atom": "F", "its_metals_(and_how_many_O_each_has)": "In at 2.08 Å (5 O), Ga at 2.18 Å (4 O), In at 2.21 Å (5 O)", "Bader_charge_e": -0.8}], "moving_O's_metals": "Ga at 1.78 Å (4 O), In at 2.09 Å (5 O)", "atoms_within_3.5_Å_of_the_moving_O_xyz": "O 0.00 0.00 0.00; Ga -0.17 1.17 -1.33; In -0.34 -2.04 -0.27; O -1.89 -1.51 1.02; F 2.01 1.09 -1.30; O 0.70 1.21 2.41; In -2.73 0.31 0.52; O -2.11 1.37 -1.31; O 1.21 -2.32 1.13; In 1.33 -0.78 2.44; O 0.07 2.94 -0.58; O -0.81 -1.85 -2.30; O 0.34 0.93 -3.13; In 1.24 2.90 1.21", "imaginary_wavenumber_cm⁻¹": 103}, "end": {"it_is": "a fluoride ion", "its_anions": [{"atom": "F", "its_metals_(and_how_many_O_each_has)": "In at 2.11 Å (5 O), Ga at 2.24 Å (4 O), In at 2.26 Å (5 O)", "Bader_charge_e": -0.8}]}, "end_over_the_start_eV": {"r²SCAN": 0.7, "HSE06": 0.45, "DD-PBE0": 0.42, "HISS": 0.1, "HSE06, relaxed": 0.44}, "barrier_eV": {"r²SCAN": 0.9, "HSE06": 0.71, "DD-PBE0": 0.68, "HISS": 0.46, "HSE06, relaxed": 0.7}, "barrier's_range_across_methods": {"eV": 0.44, "percent_of_their_mean": 64}, "zero-point_change_eV": 0.07, "rates": {"100 °C": {"prefactor_THz": 1.2, "log10_of_the_rate_per_second": {"r²SCAN": -0.1, "HSE06": 2.4, "DD-PBE0": 2.8, "HISS": 5.9, "HSE06, relaxed": 2.6}, "range_in_decades": 5.9}, "250 °C": {"prefactor_THz": 1.8, "log10_of_the_rate_per_second": {"r²SCAN": 3.6, "HSE06": 5.4, "DD-PBE0": 5.7, "HISS": 7.8, "HSE06, relaxed": 5.5}, "range_in_decades": 4.2}, "400 °C": {"prefactor_THz": 2.2, "log10_of_the_rate_per_second": {"r²SCAN": 5.6, "HSE06": 7.0, "DD-PBE0": 7.2, "HISS": 8.9, "HSE06, relaxed": 7.1}, "range_in_decades": 3.3}}}, {"hop": "F moves to another place", "its_move_Å": 5.02, "its_metals": {"kept": "none", "lost": "In3", "gained": "In2"}, "saddles_on_the_way": 2, "film's_change": {"furthest_move": "F by 5.02 Å", "move_over_0.5_Å": "1 F and 2 O", "bonds_broken": "1 In–O and 1 Ga–O", "bonds_made": "1 In–O and 2 Zn–O"}, "saddle": {"its_unstable_mode_moves_most": "F", "its_anions": [{"atom": "F", "its_metals_(and_how_many_O_each_has)": "In at 2.02 Å (5 O), In at 2.08 Å (5 O), In at 2.58 Å (5 O)", "Bader_charge_e": -0.79}], "atoms_within_3.5_Å_of_the_moving_F_xyz": "F 0.00 0.00 0.00; In 0.45 0.53 1.90; In -0.30 0.25 -2.04; O 1.91 -0.18 -1.42; O -1.85 -0.15 1.66; In 1.74 -1.91 -0.09; O -2.15 1.03 -1.20; O 1.17 -1.43 1.95; O -0.80 -1.73 -2.04; Ga -2.72 1.09 0.63; O 2.60 0.96 1.78; O 0.51 2.19 -2.44; O 0.21 2.52 2.15; In 2.58 1.81 -1.41", "imaginary_wavenumber_cm⁻¹": 106}, "end": {"it_is": "a fluoride ion", "its_anions": [{"atom": "F", "its_metals_(and_how_many_O_each_has)": "In at 2.10 Å (5 O), In at 2.33 Å (6 O)", "Bader_charge_e": -0.79}]}, "end_over_the_start_eV": {"r²SCAN": -0.25, "HSE06": -0.28, "DD-PBE0": -0.28, "HISS": -0.28, "HSE06, relaxed": -0.28}, "barrier_eV": {"r²SCAN": 0.96, "HSE06": 0.98, "DD-PBE0": 0.99, "HISS": 1.01, "HSE06, relaxed": 0.97}, "barrier's_range_across_methods": {"eV": 0.05, "percent_of_their_mean": 5}, "zero-point_change_eV": -0.01, "rates": {"100 °C": {"prefactor_THz": 6.2, "log10_of_the_rate_per_second": {"r²SCAN": -0.2, "HSE06": -0.5, "DD-PBE0": -0.5, "HISS": -0.8, "HSE06, relaxed": -0.4}, "range_in_decades": 0.7}, "250 °C": {"prefactor_THz": 6.3, "log10_of_the_rate_per_second": {"r²SCAN": 3.6, "HSE06": 3.3, "DD-PBE0": 3.3, "HISS": 3.1, "HSE06, relaxed": 3.4}, "range_in_decades": 0.5}, "400 °C": {"prefactor_THz": 6.3, "log10_of_the_rate_per_second": {"r²SCAN": 5.6, "HSE06": 5.4, "DD-PBE0": 5.4, "HISS": 5.2, "HSE06, relaxed": 5.5}, "range_in_decades": 0.4}}}], "barriers_of_the_other_hops_that_were_found,_in_r²SCAN_at_the_lower_cutoff_eV": [1.26, 1.39, 1.52, 1.54, 1.74, 2.16], "notes": ["r²SCAN's search also met a minimum 0.25 eV under the start, with the defect 5.0 Å away and 3 of the atoms moved by over 0.5 Å."]}], "note_on_the_runs": "A run of rough relaxations has up to four, with the time of all and the steps of the longest.", "run_times": ["rough r²SCAN relaxations of a search, in our DFT code, 6 runs (175 atoms): 210 to 2,485 s each on 4 vCPUs (AMD EPYC 9755, Intel Xeon).", "rough r²SCAN bands, with their saddles and descents, in our DFT code, 22 runs (175 atoms): 238 to 5,932 s each on 4 vCPUs (AMD EPYC, AMD EPYC 9755, Intel Xeon).", "r²SCAN saddle search and single point, in our DFT code, 2 runs (175 atoms): 395 to 397 s each on 8 vCPUs (AMD EPYC 9755).", "single points in HSE06, DD-PBE0, HISS, with the search for lower states, in our DFT code, 4 runs (175 atoms): 40 to 60 s each on one H100.", "HSE06 saddle search and single point, in our DFT code, 2 runs (175 atoms): 32 s each on one H100.", "r²SCAN relaxation and single point, in our DFT code, 2 runs (175 atoms): 303 to 331 s each on 8 vCPUs (AMD EPYC 9755, Intel Xeon 6975P-C).", "HSE06 relaxation and single point, in our DFT code, 2 runs (175 atoms): 23 to 24 s each on one H100.", "the whole cell's rough r²SCAN force constants, by finite differences, in our DFT code, 4 runs (175 atoms): 214 to 223 s each on one H100.", "single points in r²SCAN, HSE06, DD-PBE0, HISS, with the search for lower states, in our DFT code, 2 runs (175 atoms): 44 to 48 s each on one H100."]}